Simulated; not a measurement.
{"reaction": "Rh(EtCp)(CO) + HF → RhH(EtCp)F(CO)", "what": "Oxidative addition in the gas: the metal inserts into the F–H bond of HF.", "abbreviations": {"EtCp": "ethylcyclopentadienyl, C7H9"}, "about": "One reaction of two uncharged molecules in the gas. The first is a precursor for atomic layer or chemical vapour deposition, a fragment of one or the product of its earlier exchanges, and the other a co-reactant, etchant, by-product or radical that it may meet. Such reactions run where doses overlap, and are only analogues of those on a surface. The reaction was listed by rule, so the same pair may react faster in another way, and its molecules may never have been made. Each is taken as a monomer, though some, such as BH3 and many of Al's, dimerise. Formulas show which atoms are joined, and no multiple bonds.", "method": {"program": "PySCF 2.15.1, in Gaussian basis sets with density fitting. Elements beyond Kr have scalar-relativistic core potentials, and lighter ones no relativity.", "search": "The learned potential OrbMol-v2 searched each molecule's shapes, conformers and spins. It sought the path from random guesses with the bonds half made, and by drawing the free molecules together, and followed each saddle down on both sides. Isomers of one complex are taken to interconvert freely.", "structures": "The lowest few forms of each molecule and the lowest path's saddles were relaxed in ωB97X-D3(BJ), in def2-TZVP with def2-SVP on C and H. So were that path's intermediates, and the reactants' complex and the deepest one where the potential binds them by over 34 kJ/mol, in one whole spin. That functional also gave the harmonic vibrations (by finite differences), the dipoles, the Mayer bond orders and the Hirshfeld charges, whose free atoms are spherical, spin-restricted Hartree–Fock ones.", "energies": "Single points on those structures in def2-TZVPD, with no counterpoise correction. ωB97M-V is the main method, and each molecule has the spin that is lowest in it. Open shells are unrestricted, and so is a singlet saddle, pair's complex or molecule with a partly filled d shell, where ωB97X-D3(BJ) finds that lower. Those states were tested for stability only in that functional, from which the others start. The d⁰ molecules of Cr, Ru and Os were tested too, unless a doubt says otherwise, but are taken as open shells only where all four functionals prefer that by 8 kJ/mol or more, since exact exchange favours it. Other singlet molecules are restricted and untested. r²SCAN has no exact exchange, and usually puts barriers too low. Spin–orbit coupling is left out, but for the levels of free O, OH and halogen atoms, which are from separate first-order PBE0 runs in our DFT code.", "thermal_terms": "Ideal gases at 1 bar, of rigid rotors with unscaled harmonic vibrations, each in one conformer. The entropy of modes under about 100 cm⁻¹ is damped by Grimme's formula. All the methods share these terms.", "rates": "Transition-state theory from the free reactants over each saddle, with Eckart's tunnelling. That is in series with their meeting, as hard spheres 5 Å across, and with the products' parting, by detailed balance with such a meeting (or for a single product, with its falling apart at kT/h). They're forward rates, in the limit of high pressure, with any complex in a steady state. An error of 10 kJ/mol changes one eightfold at 300 °C. The shared entropies' error can be tenfold too, and isn't in the spread."}, "known_errors": ["Against measurements on small molecules, ωB97M-V missed three of our five marks. Its reaction enthalpies are off by 7 kJ/mol on average (8%) in 27 cases with no transition metal, which passed, and by 20 (24%) in 14 with one, which missed. Its 16 rates of abstraction are off threefold on average, which passed. Its 12 other rates are off twentyfold, and their changes between like cases by 106%, which missed. The worst are its only two of transition metals: Ti(NMe2)4 with NH3 is ten million times too slow, for no known reason, and Fe(CO)4 with H2, which changes spin, 20,000 times too fast. Its 20 activation energies are off by 7 kJ/mol (42%), which missed. In that order CCSD(T), which lacks that Ti case, is off by 6%, 16%, elevenfold, eightfold and 21%. Four more cases have no calculated rate. Nearly all the rates are of silanes and germanes, and none is of Mo, W, Ru, Rh or Ir, nor of an exchange between centres, a silylation, an addition to an oxo or a transfer of O.", "In 47 random cases with a rate, most of them small, a separate search from other random starts gave one over ten times higher in 1 (2%), by 300,000 times, and over ten times lower in 2.", "DFT refines only the potential's lowest saddle for a stage, unless that fails. "], "molecules": {"Rh(EtCp)(CO)": {"spin": "singlet", "other_spins_over_it_kJ_mol": {"triplet": {"ωB97M-V": 6.3, "PW6B95-D3(BJ)": 6.6, "PBE0-D3(BJ)": 3.0, "r²SCAN-D4": 2.0}}, "charges_e": ["Rh +0.21"], "dipole_D": 2.0, "symmetry_number": 1}, "HF": {"spin": "singlet", "reacting_bonds": ["F–H 0.93 Å, order 0.97"], "charges_e": ["F -0.22"], "dipole_D": 1.9, "symmetry_number": 1}, "RhH(EtCp)F(CO)": {"spin": "singlet", "reacting_bonds": ["Rh–F 1.98 Å, order 0.65", "Rh–H 1.54 Å, order 0.86"], "charges_e": ["Rh +0.37"], "dipole_D": 4.86, "symmetry_number": 1}}, "the_parted_bond_in_the_product": "F–H 2.42 Å, order 0.00", "reaction_enthalpy_at_298_K_kJ_mol": {"ωB97M-V": -76.4, "PW6B95-D3(BJ)": -69.2, "PBE0-D3(BJ)": -71.3, "r²SCAN-D4": -103.3, "range": "34.1 kJ/mol, 43% of their mean size", "signs": "agree"}, "of_which_zero_point_kJ_mol": 7.5, "reaction_entropy_at_298_K_J_mol_K": -148.8, "ωB97M-V_reaction_free_energy_at_1_bar_kJ_mol": {"100 °C": -20.6, "200 °C": -5.2, "300 °C": 10.2, "400 °C": 25.6}, "paths": [{"whole_spin": "singlet", "tries": 208, "path": "The lowest found. A lower one may exist.", "stages": [{"saddle_between": "the reactants' complex and the product, by descents on the potential, whose saddle is like this one", "imaginary_mode_cm-1": "1113i", "enthalpy_over_the_free_reactants_at_298_K_kJ_mol": {"ωB97M-V": 10.0, "PW6B95-D3(BJ)": 13.2, "PBE0-D3(BJ)": 7.2, "r²SCAN-D4": -21.6, "range": "34.8 kJ/mol, 268% of their mean size", "signs": "differ"}, "of_which_zero_point_kJ_mol": 0.3, "entropy_at_298_K_J_mol_K": -147.9, "parting": ["F–H 1.34 Å, order 0.32"], "forming": ["Rh–F 2.11 Å, order 0.38", "Rh–H 1.59 Å, order 0.59"], "charge_on_the_first_reactants_atoms_e": 0.25, "structure_Å": "Rh 0.00 0.00 0.00; C -3.00 -1.13 1.98; H -3.12 -0.69 0.98; H -2.93 -2.22 1.85; H -3.91 -0.92 2.55; C -1.77 -0.57 2.69; H -1.68 -1.03 3.68; H -1.90 0.51 2.87; C -0.47 -0.78 1.96; C -0.12 -1.91 1.14; H -0.78 -2.71 0.83; C 1.22 -1.71 0.72; H 1.78 -2.36 0.04; C 1.76 -0.55 1.41; H 2.77 -0.16 1.29; C 0.74 0.00 2.19; H 0.81 0.89 2.81; C -1.32 1.30 -0.21; O -2.15 2.08 -0.31; F 0.66 0.23 -1.99; H -0.39 -0.43 -1.48"}], "lowest_complexes_found": [{"what": "the reactants' complex", "enthalpy_over_the_free_reactants_at_298_K_kJ_mol": {"ωB97M-V": -32.5, "PW6B95-D3(BJ)": -28.2, "PBE0-D3(BJ)": -28.1, "r²SCAN-D4": -37.2, "range": "9.1 kJ/mol, 29% of their mean size", "signs": "agree"}, "entropy_at_298_K_J_mol_K": -120.3, "parting": ["F–H 0.94 Å, order 0.92"], "forming": ["Rh–F 2.37 Å, order 0.17", "Rh–H 2.57 Å, order 0.00"], "charge_on_the_first_reactants_atoms_e": -0.11}]}], "rates": {"°C": [100, 200, 300, 400], "log10_rate_constant_cm3_per_molecule_and_s": {"ωB97M-V": [-15.2, -14.9, -14.6, -14.4], "PW6B95-D3(BJ)": [-15.7, -15.2, -14.9, -14.7], "PBE0-D3(BJ)": [-14.9, -14.6, -14.4, -14.2], "r²SCAN-D4": [-11.1, -11.6, -11.9, -12.1], "range": [4.6, 3.6, 3.0, 2.6]}, "ωB97M-V_log10_chance_per_collision": [-6.0, -5.7, -5.5, -5.3], "ωB97M-V_limited_at_300_°C_by": "a saddle", "ωB97M-V_tunnelling_factor_at_the_highest_saddle": [2.1, 1.6, 1.4, 1.3]}, "doubts": ["A single product has to lose its energy in collisions, so at a reactor's low pressure the rate can be far lower, or the product may fall apart in another way."], "run_times": ["search over shapes, conformers and spins, with the learned potential OrbMol-v2, 3 runs (2 to 21 atoms): 12 to 220 s each on 4 vCPUs (AMD EPYC).", "ωB97X-D3(BJ) relaxations and vibrations, and single points in four functionals, in PySCF (19 atoms): 4,053 s on 16 vCPUs (AMD EPYC).", "ωB97X-D3(BJ) relaxations and vibrations, and single points in four functionals, in PySCF (2 atoms): 10 s on 4 vCPUs (AMD EPYC).", "ωB97X-D3(BJ) relaxations and vibrations, and single points in four functionals, in PySCF (21 atoms): 2,306 s on 8 vCPUs (AMD EPYC).", "search for a reaction's path, with the learned potential OrbMol-v2, 2 runs (21 atoms): 430 to 671 s each on 16 vCPUs (AMD EPYC, Intel Xeon).", "ωB97X-D3(BJ) saddle search and vibrations, and single points in four functionals, in PySCF (21 atoms): 2,426 s on 8 vCPUs (AMD EPYC).", "ωB97X-D3(BJ) relaxation of a complex, its vibrations, and single points in four functionals, in PySCF (21 atoms): 2,411 s on 8 vCPUs (AMD EPYC)."]}